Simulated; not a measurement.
{"material": "P2₁2₁2₁ Ag₂SiO₃(001) on R-3m B(10-11)", "family": "junctions of semiconductors and insulators", "design": {"substrate": "B", "film": "Ag2SiO3", "fit": 1}, "method": "One abrupt interface between two stoichiometric slabs in vacuum, at 0 K, with the film strained to the substrate. Indices are on the axes of each space group's standard setting. Each crystal was relaxed beforehand in r²SCAN+rVV10 in VASP. The learned potential PET-MAD ranked its faces and endings, and with D3 chose the arrangement, and but for magnetic metals and some other magnets set the film's thinning and inner displacements and each slab's far face, which DFT holds as they are. r²SCAN+rVV10 in our DFT code (PAW, 480 eV, dipole correction) relaxed up to 6 Å on each side of the interface, and the same atoms of each slab alone, for up to three pairs of endings. The values are those of the pair with the highest work of separation less the cost of its two cuts, which is the potential's less what the bare slabs gain in DFT. Band edges are those of the unstrained bulk crystals in HSE06, plus any spin–orbit shift from r²SCAN in VASP, lined up by the atoms' potentials in each slab's middle, and followed to the interface along any field there.", "check_against_measurements": {"summary": "The valence offsets were compared with published measurements on 103 pairs, whatever face was measured, and the conduction offsets on 40, many of them derived from measured gaps. They were 0.91 and 0.93 eV off (root mean square). Half of the valence offsets were within 0.38 eV, but 19 missed by over 1 eV, and the worst by 3.9 eV. Sorted afterwards, those with a face that is said to be made neutral by a partly filled plane, or with a warning of a field, did no better than predicting no change, and those with a gap of over 6 eV were about 1.2 eV off. The work and the dipole are unchecked. About a fifth of the library was added after this comparison: most of its magnets, ordered alloys and semimetals, every crystal of over 24 atoms, and those with Pr, Nd or a noble gas.", "properties": {"valence offset": {"bar": "missed, with a mean error in a change of 0.92 eV, against a bar of 0.35 and 1.76 for predicting no change", "least_change_taken_as_resolved": "0.95 eV"}, "conduction offset": {"bar": "missed, with a mean error in a change of 0.70 eV, against a bar of 0.35 and 1.42 for predicting no change", "least_change_taken_as_resolved": "0.95 eV"}}}, "known_limit": "Our DFT code often warns that a k-mesh, which is shifted off Γ, lacks the crystal's symmetry. For 107 bulk crystals with that warning, the HSE06 gaps were within 0.1 eV of VASP's. Its effect on the slabs is untested.", "warnings": ["Nothing tests how far the two crystals would react in time, or whether this interface could be grown. Other faces, endings or oxygen contents can give very different values."], "caution": "Some of these results are doubtful; see the notes after them.", "substrate": {"formula": "B", "space_group": "R-3m", "lattice_lengths_A": [4.896, 4.896, 12.508], "face": "(10-11)", "cells_in_the_ending": 1, "outer_planes_before_relaxing": "B₂, B₂ at 0.6 Å, B₄ at 1.5 Å, B₂ at 2.4 Å", "hse06_gap_eV": 2.05, "r2scan_rvv10_gap_without_spin_orbit_coupling_eV": 1.59, "spin_orbit_coupling_included": false, "bare_ionisation_energy_eV": 5.3, "bare_electron_affinity_eV": 3.24}, "film": {"formula": "Ag2SiO3", "space_group": "P2_12_12_1", "lattice_lengths_A": [4.551, 6.998, 9.953], "face": "(001)", "cells_in_the_ending": 1, "outer_planes_before_relaxing": "Ag, O at 0.7 Å, Ag at 1.6 Å, SiO₂ at 2.3 Å", "on_the_relaxed_bare_face": "each element's outermost atom lies at a depth of 0.0 Å for Ag, 0.4 Å for O and 2.0 Å for Si", "note": "The lattice lengths are the unstrained crystal's, and the bare levels the strained film's.", "hse06_gap_eV": 2.02, "r2scan_rvv10_gap_without_spin_orbit_coupling_eV": 0.99, "spin_orbit_coupling_included": true, "bare_ionisation_energy_eV": 5.93, "bare_electron_affinity_eV": 3.91}, "fit": "2 cells of Ag₂SiO₃(001) on 3 of B(10-11), with [110] along [2-31-1], in 64.7 Å² and 264 atoms; the film is strained by +5.0% and −3.3% in the plane and −1.3% along its normal", "values": {"valence_offset_eV": -1.49, "conduction_offset_eV": -1.52, "work_of_separation_J_per_m2": 3.46, "shortest_distance_across_A": 1.41, "interface_dipole_eV": -0.85, "alignment": "staggered (type II), with the lower conduction edge in Ag₂SiO₃ and the higher valence edge in B"}, "standard_errors": {"valence_offset_eV": 0.2, "conduction_offset_eV": 0.2, "interface_dipole_eV": 0.2}, "definitions": {"valence_offset_eV": "The film's valence edge less the substrate's.", "conduction_offset_eV": "The film's conduction edge less the substrate's.", "work_of_separation_J_per_m2": "The energy to part the interface into two relaxed slabs, with the film still strained.", "shortest_distance_across_A": "The shortest distance between an atom of the substrate and one of the film.", "interface_dipole_eV": "How far joining raises the film's levels against the substrate's, from where a common vacuum level puts them.", "standard_errors": "Rough allowances for tied endings, a field in a slab, charge in r²SCAN's bands or a semimetal's gap on the k-mesh. They aren't statistical, and leave out the method's own error."}, "search": ["the learned potential PET-MAD, with D3's dispersion, relaxed 32 placings, and has a work of separation of 3.42 J/m² for this one", "B ends, before relaxing and in one cell of its face, in B₂, B₂ at 0.6 Å, B₄ at 1.5 Å, B₂ at 2.4 Å", "Ag₂SiO₃ ends, before relaxing and in one cell of its face, in Ag, O at 0.7 Å, Ag at 1.6 Å, SiO₂ at 2.3 Å", "Ag₂SiO₃ is chiral, and the search may have laid it in either hand"], "other_endings": [], "bonding": "shortest distance across 1.41 Å (O–B, the film's atom first); contacts within 1.17 times their covalent radii and 0.7 Å of both atoms' shortest: O–B 4.6 per nm² at 1.41–1.45 Å, Ag–B 9.3 per nm² at 2.21–2.53 Å", "structure": {"cell_A": [[-7.344, -4.403, 0.0], [7.344, -4.403, 0.0], [0.0, 0.0, 53.76]], "symbols": "B B B B B B B B B B B B B B B B B B B B B B B B B B B B B B B B B B B B B B B B B B B B B B B B B B B B B B B B B B B B B B B B B B B B B B B B B B B B B B B B B B B B B B B B B B B B B B B B B B B B B B B B B B B B B B B B B B B B B B B B B B B B B B B B B B B B B B B B B B B B B B B B Ag O Ag Si O O O O Si Ag O Ag Ag O Ag Si O O O O Si Ag O Ag Ag O Ag Si O O O O Si Ag O Ag Ag O Ag Si O O O O Si Ag O Ag Ag O Ag Si O O O O Si Ag O Ag Ag O Ag Si O O O O Si Ag O Ag Ag O Ag Si O O O O Si Ag O Ag Ag O Ag Si O O O O Si Ag O Ag Ag O Ag Si O O O O Si Ag O Ag Ag O Ag Si O O O O Si Ag O Ag", "substrate_atoms": 144, "positions_from_the_learned_potential_A": [[0.0, -3.33, 6.63], [0.0, -1.73, 6.68], [-1.55, -2.52, 7.06], [-3.35, -2.52, 7.06], [-0.89, -4.0, 7.92], [0.89, -4.0, 7.92], [3.32, -5.49, 7.99], [-0.87, -1.09, 7.99], [-3.45, -2.56, 8.85], [-1.44, -2.56, 8.85], [-0.0, -3.49, 9.34], [-0.0, -1.71, 9.43], [-2.45, -2.04, 10.46], [4.9, -4.64, 10.55], [3.45, -5.58, 11.04], [-1.0, -1.18, 11.04], [-3.32, -2.65, 11.88], [-1.58, -2.65, 11.88], [0.87, -4.16, 11.96], [-0.87, -4.16, 11.96], [-1.0, -1.22, 12.81], [3.45, -5.63, 12.81], [-2.45, -2.17, 13.31], [4.9, -4.78, 13.4], [-0.0, -0.66, 14.46], [-2.45, -3.28, 14.55], [1.0, -4.22, 15.05], [-1.0, -4.22, 15.05], [-0.87, -1.29, 15.9], [3.32, -5.69, 15.9], [-1.58, -2.79, 15.98], [-3.32, -2.79, 15.98], [-1.0, -4.26, 16.83], [1.0, -4.26, 16.83], [-0.0, -0.81, 17.31], [-2.45, -3.41, 17.41], [-0.01, -3.73, 18.46], [-0.02, -1.94, 18.54], [-1.44, -2.87, 19.04], [1.42, -2.87, 19.01], [-0.88, -4.35, 19.93], [0.86, -4.35, 19.9], [3.34, -5.86, 19.9], [-0.88, -1.43, 19.97], [1.54, -2.92, 20.79], [-1.54, -2.91, 20.83], [0.01, -3.72, 21.25], [0.04, -2.03, 21.34], [4.9, -3.33, 6.63], [-2.45, -6.13, 6.68], [3.34, -2.52, 7.06], [1.55, -2.52, 7.06], [4.01, -4.0, 7.92], [5.78, -4.0, 7.92], [0.88, -1.09, 7.99], [-3.32, -5.49, 7.99], [1.44, -2.56, 8.85], [3.46, -2.56, 8.85], [4.9, -3.49, 9.34], [-2.45, -6.11, 9.43], [2.45, -2.04, 10.46], [-4.9, -4.64, 10.55], [1.0, -1.18, 11.04], [-3.45, -5.58, 11.04], [1.58, -2.65, 11.88], [3.32, -2.65, 11.88], [5.77, -4.16, 11.96], [4.03, -4.16, 11.96], [-3.45, -5.63, 12.81], [1.0, -1.22, 12.81], [2.45, -2.17, 13.31], [-4.9, -4.78, 13.4], [-2.45, -5.07, 14.46], [2.45, -3.28, 14.55], [5.9, -4.22, 15.05], [3.89, -4.22, 15.05], [-3.32, -5.69, 15.9], [0.87, -1.29, 15.9], [3.32, -2.79, 15.98], [1.58, -2.79, 15.98], [3.89, -4.26, 16.83], [5.9, -4.26, 16.83], [-2.44, -5.2, 17.31], [2.45, -3.4, 17.41], [4.9, -3.73, 18.45], [-2.44, -6.33, 18.53], [3.46, -2.87, 19.0], [-1.02, -7.27, 19.04], [4.03, -4.34, 19.88], [5.74, -4.33, 19.91], [0.87, -1.44, 19.91], [-3.34, -5.87, 19.92], [-0.97, -7.3, 20.82], [3.34, -2.92, 20.76], [4.84, -3.78, 21.35], [-2.51, -6.41, 21.39], [-4.89, -3.33, 6.63], [2.45, -6.13, 6.68], [0.9, -6.93, 7.06], [-0.9, -6.92, 7.06], [-5.79, -4.0, 7.92], [-4.01, -4.0, 7.92], [-1.57, -5.49, 7.99], [1.57, -5.49, 7.99], [-1.0, -6.97, 8.85], [1.01, -6.97, 8.85], [-4.9, -3.49, 9.34], [2.45, -6.11, 9.43], [0.0, -6.44, 10.46], [0.0, -4.64, 10.55], [-1.44, -5.58, 11.04], [1.44, -5.58, 11.04], [-0.87, -7.05, 11.88], [0.87, -7.05, 11.88], [-4.03, -4.16, 11.96], [-5.77, -4.16, 11.96], [1.44, -5.63, 12.81], [-1.44, -5.63, 12.81], [0.0, -6.57, 13.31], [-0.0, -4.78, 13.4], [2.45, -5.07, 14.46], [-0.0, -7.68, 14.55], [-3.89, -4.22, 15.05], [-5.9, -4.22, 15.05], [1.58, -5.69, 15.9], [-1.58, -5.69, 15.9], [0.87, -7.2, 15.98], [-0.87, -7.2, 15.98], [-5.9, -4.26, 16.83], [-3.89, -4.26, 16.83], [2.45, -5.2, 17.3], [-0.0, -7.81, 17.41], [-4.89, -3.73, 18.42], [2.45, -6.35, 18.51], [1.0, -7.27, 18.98], [-3.45, -2.88, 19.01], [-5.76, -4.34, 19.86], [-4.03, -4.35, 19.89], [-1.59, -5.86, 19.97], [1.58, -5.86, 19.89], [-3.36, -2.93, 20.8], [0.95, -7.3, 20.74], [-4.91, -3.74, 21.22], [2.47, -6.41, 21.32], [3.09, -5.09, 47.13], [3.18, -2.97, 46.74], [-0.05, -7.27, 44.64], [3.1, -2.57, 45.18], [4.39, -5.98, 44.86], [1.71, -1.79, 44.89], [5.94, -4.16, 43.74], [3.28, -3.77, 44.07], [4.5, -4.82, 43.71], [-6.28, -5.01, 43.16], [4.24, -5.47, 42.23], [-1.16, -6.8, 42.02], [2.59, -6.82, 41.62], [0.74, -8.08, 41.45], [4.58, -4.21, 40.47], [-6.5, -4.39, 40.0], [-0.37, -1.1, 39.88], [2.32, -4.97, 39.74], [-2.17, -7.24, 38.96], [0.5, -7.69, 38.82], [-0.73, -2.19, 38.71], [2.88, -6.41, 38.27], [-0.64, -1.5, 37.24], [4.86, -4.57, 37.17], [-6.14, -4.72, 36.62], [3.04, -3.36, 36.56], [-0.82, -7.26, 35.56], [2.92, -2.68, 35.09], [4.14, -5.98, 34.97], [1.44, -2.1, 34.83], [5.94, -4.23, 34.05], [3.26, -3.78, 33.91], [4.49, -4.88, 33.8], [0.88, -0.66, 33.35], [4.41, -5.57, 32.33], [-1.1, -6.91, 32.26], [2.56, -6.76, 31.72], [0.72, -8.11, 31.64], [4.58, -4.21, 30.64], [-6.5, -4.39, 30.17], [-0.37, -1.1, 30.06], [2.32, -4.97, 29.91], [-2.17, -7.24, 29.14], [0.5, -7.69, 28.99], [-0.73, -2.19, 28.88], [2.88, -6.41, 28.44], [-0.67, -1.44, 27.44], [4.88, -4.62, 27.16], [-6.04, -4.55, 26.92], [3.04, -3.5, 26.73], [-0.72, -7.4, 25.56], [2.88, -2.63, 25.35], [3.93, -5.93, 24.62], [1.59, -1.71, 25.29], [4.83, -4.55, 22.57], [2.77, -3.64, 24.05], [3.52, -4.92, 23.42], [-0.66, -1.48, 23.37], [2.38, -5.57, 22.46], [0.27, -7.7, 22.88], [-4.25, -5.09, 47.13], [-4.16, -2.97, 46.74], [-0.05, -2.87, 44.64], [-4.24, -2.57, 45.18], [-2.96, -5.98, 44.86], [1.71, -6.19, 44.89], [-1.4, -4.16, 43.74], [-4.07, -3.77, 44.07], [-2.84, -4.82, 43.71], [1.06, -5.01, 43.16], [-3.11, -5.47, 42.23], [-1.16, -2.4, 42.02], [2.59, -2.42, 41.62], [0.74, -3.68, 41.45], [-2.76, -4.21, 40.47], [0.85, -4.39, 40.0], [-0.37, -5.5, 39.88], [-5.02, -4.97, 39.74], [-2.17, -2.84, 38.96], [0.5, -3.29, 38.82], [-0.73, -6.6, 38.71], [2.88, -2.01, 38.27], [-0.64, -5.9, 37.24], [-2.49, -4.57, 37.17], [1.2, -4.72, 36.62], [-4.3, -3.36, 36.56], [-0.82, -2.86, 35.56], [-4.43, -2.68, 35.09], [-3.21, -5.98, 34.97], [1.44, -6.51, 34.83], [-1.41, -4.23, 34.05], [-4.08, -3.78, 33.91], [-2.85, -4.88, 33.8], [0.88, -5.07, 33.35], [-2.94, -5.57, 32.33], [-1.1, -2.51, 32.26], [2.56, -2.36, 31.72], [0.72, -3.71, 31.64], [-2.76, -4.21, 30.64], [0.85, -4.39, 30.17], [-0.37, -5.5, 30.06], [-5.02, -4.97, 29.91], [-2.17, -2.84, 29.14], [0.5, -3.29, 28.99], [-0.73, -6.6, 28.88], [2.88, -2.01, 28.44], [-0.63, -5.92, 27.4], [-2.45, -4.56, 27.34], [1.22, -4.83, 26.84], [-4.08, -3.16, 26.64], [-0.66, -2.86, 25.81], [-4.41, -2.8, 25.1], [-3.0, -6.24, 25.15], [1.39, -6.83, 24.83], [-1.24, -4.37, 24.43], [-3.9, -4.01, 24.11], [-2.64, -5.05, 24.04], [0.41, -4.8, 23.14], [-2.63, -5.69, 22.59], [-5.41, -5.5, 22.67]], "relaxed_positions_A": [[0.0, -3.33, 6.63], [0.0, -1.73, 6.68], [-1.55, -2.52, 7.06], [-3.35, -2.52, 7.06], [-0.89, -4.0, 7.92], [0.89, -4.0, 7.92], [3.32, -5.49, 7.99], [-0.87, -1.09, 7.99], [-3.45, -2.56, 8.85], [-1.44, -2.56, 8.85], [-0.0, -3.49, 9.34], [-0.0, -1.71, 9.43], [-2.45, -2.04, 10.46], [4.9, -4.64, 10.55], [3.45, -5.58, 11.04], [-1.0, -1.18, 11.04], [-3.32, -2.65, 11.88], [-1.58, -2.65, 11.88], [0.87, -4.16, 11.96], [-0.87, -4.16, 11.96], [-1.0, -1.22, 12.81], [3.45, -5.63, 12.81], [-2.45, -2.17, 13.31], [4.9, -4.78, 13.4], [0.0, -0.66, 14.46], [-2.45, -3.28, 14.55], [1.0, -4.22, 15.05], [-1.0, -4.22, 15.05], [-0.87, -1.29, 15.9], [3.32, -5.69, 15.9], [-1.58, -2.79, 15.98], [-3.32, -2.79, 15.98], [-1.0, -4.26, 16.83], [1.0, -4.26, 16.83], [-0.0, -0.8, 17.33], [-2.45, -3.42, 17.42], [-0.01, -3.7, 18.48], [-0.02, -1.92, 18.57], [-1.45, -2.85, 19.07], [1.43, -2.86, 19.04], [-0.89, -4.32, 19.96], [0.87, -4.32, 19.93], [3.34, -5.84, 19.94], [-0.88, -1.41, 20.02], [1.54, -2.88, 20.82], [-1.54, -2.88, 20.86], [0.01, -3.68, 21.28], [0.05, -2.01, 21.41], [4.9, -3.33, 6.63], [-2.45, -6.13, 6.68], [3.34, -2.52, 7.06], [1.55, -2.52, 7.06], [4.01, -4.0, 7.92], [5.78, -4.0, 7.92], [0.88, -1.09, 7.99], [-3.32, -5.49, 7.99], [1.44, -2.56, 8.85], [3.46, -2.56, 8.85], [4.9, -3.49, 9.34], [-2.45, -6.11, 9.43], [2.45, -2.04, 10.46], [-4.9, -4.64, 10.55], [1.0, -1.18, 11.04], [-3.45, -5.58, 11.04], [1.58, -2.65, 11.88], [3.32, -2.65, 11.88], [5.77, -4.16, 11.96], [4.03, -4.16, 11.96], [-3.45, -5.63, 12.81], [1.0, -1.22, 12.81], [2.45, -2.17, 13.31], [-4.9, -4.78, 13.4], [-2.45, -5.07, 14.46], [2.45, -3.28, 14.55], [5.9, -4.22, 15.05], [3.89, -4.22, 15.05], [-3.32, -5.69, 15.9], [0.87, -1.29, 15.9], [3.32, -2.79, 15.98], [1.58, -2.79, 15.98], [3.89, -4.26, 16.83], [5.9, -4.26, 16.83], [-2.44, -5.21, 17.33], [2.45, -3.41, 17.43], [4.91, -3.7, 18.49], [-2.44, -6.31, 18.56], [3.47, -2.86, 19.04], [-1.02, -7.25, 19.1], [4.02, -4.31, 19.92], [5.75, -4.3, 19.97], [0.88, -1.41, 19.96], [-3.35, -5.84, 19.96], [-1.0, -7.27, 20.88], [3.34, -2.89, 20.8], [4.83, -3.75, 21.4], [-2.53, -6.38, 21.44], [-4.89, -3.33, 6.63], [2.45, -6.13, 6.68], [0.9, -6.93, 7.06], [-0.9, -6.92, 7.06], [-5.79, -4.0, 7.92], [-4.01, -4.0, 7.92], [-1.57, -5.49, 7.99], [1.57, -5.49, 7.99], [-1.0, -6.97, 8.85], [1.01, -6.97, 8.85], [-4.9, -3.49, 9.34], [2.45, -6.11, 9.43], [0.0, -6.44, 10.46], [0.0, -4.64, 10.55], [-1.44, -5.58, 11.04], [1.44, -5.58, 11.04], [-0.87, -7.05, 11.88], [0.87, -7.05, 11.88], [-4.03, -4.16, 11.96], [-5.77, -4.16, 11.96], [1.44, -5.63, 12.81], [-1.44, -5.63, 12.81], [0.0, -6.57, 13.31], [0.0, -4.78, 13.4], [2.45, -5.07, 14.46], [0.0, -7.68, 14.55], [-3.89, -4.22, 15.05], [-5.9, -4.22, 15.05], [1.58, -5.69, 15.9], [-1.58, -5.69, 15.9], [0.87, -7.2, 15.98], [-0.87, -7.2, 15.98], [-5.9, -4.26, 16.83], [-3.89, -4.26, 16.83], [2.45, -5.2, 17.32], [-0.0, -7.82, 17.42], [-4.9, -3.71, 18.45], [2.45, -6.33, 18.54], [1.0, -7.25, 19.02], [-3.46, -2.87, 19.04], [-5.77, -4.3, 19.88], [-4.03, -4.32, 19.92], [-1.6, -5.82, 20.01], [1.58, -5.84, 19.94], [-3.35, -2.9, 20.83], [0.96, -7.28, 20.79], [-4.91, -3.73, 21.26], [2.48, -6.39, 21.37], [3.08, -5.09, 47.18], [3.17, -2.97, 46.78], [-0.06, -7.28, 44.68], [3.09, -2.57, 45.22], [4.37, -5.99, 44.91], [1.7, -1.79, 44.94], [5.93, -4.16, 43.79], [3.27, -3.78, 44.11], [4.49, -4.83, 43.76], [-6.29, -5.02, 43.2], [4.23, -5.47, 42.28], [-1.17, -6.8, 42.07], [2.58, -6.82, 41.67], [0.73, -8.08, 41.49], [4.57, -4.22, 40.52], [-6.51, -4.4, 40.04], [-0.38, -1.1, 39.93], [2.31, -4.97, 39.79], [-2.18, -7.24, 39.01], [0.49, -7.7, 38.86], [-0.74, -2.2, 38.76], [2.87, -6.41, 38.31], [-0.65, -1.5, 37.29], [4.85, -4.57, 37.22], [-6.15, -4.72, 36.67], [3.03, -3.37, 36.6], [-0.84, -7.26, 35.6], [2.91, -2.68, 35.13], [4.13, -5.98, 35.02], [1.43, -2.11, 34.87], [5.93, -4.24, 34.1], [3.25, -3.79, 33.95], [4.48, -4.88, 33.84], [0.87, -0.67, 33.4], [4.39, -5.58, 32.38], [-1.11, -6.91, 32.3], [2.55, -6.76, 31.76], [0.71, -8.11, 31.69], [4.57, -4.22, 30.69], [-6.51, -4.4, 30.22], [-0.38, -1.1, 30.1], [2.31, -4.97, 29.96], [-2.18, -7.24, 29.18], [0.49, -7.7, 29.04], [-0.74, -2.2, 28.93], [2.87, -6.41, 28.49], [-0.67, -1.44, 27.49], [4.88, -4.6, 27.22], [-6.08, -4.53, 26.96], [3.01, -3.51, 26.81], [-0.73, -7.38, 25.6], [2.86, -2.65, 25.43], [3.97, -5.94, 24.68], [1.59, -1.7, 25.35], [4.8, -4.5, 22.64], [2.73, -3.67, 24.15], [3.51, -4.91, 23.49], [-0.73, -1.46, 23.41], [2.39, -5.61, 22.55], [0.2, -7.62, 22.94], [-4.27, -5.09, 47.18], [-4.17, -2.97, 46.78], [-0.06, -2.87, 44.68], [-4.25, -2.57, 45.22], [-2.97, -5.99, 44.91], [1.7, -6.19, 44.94], [-1.41, -4.16, 43.79], [-4.08, -3.78, 44.11], [-2.85, -4.83, 43.76], [1.05, -5.02, 43.2], [-3.12, -5.47, 42.28], [-1.17, -2.4, 42.07], [2.58, -2.42, 41.67], [0.73, -3.68, 41.49], [-2.77, -4.22, 40.52], [0.84, -4.4, 40.04], [-0.38, -5.5, 39.93], [-5.03, -4.97, 39.79], [-2.18, -2.84, 39.01], [0.49, -3.29, 38.86], [-0.74, -6.6, 38.76], [2.87, -2.01, 38.31], [-0.65, -5.9, 37.29], [-2.5, -4.57, 37.22], [1.19, -4.72, 36.67], [-4.32, -3.37, 36.6], [-0.84, -2.86, 35.6], [-4.44, -2.68, 35.13], [-3.22, -5.98, 35.02], [1.43, -6.51, 34.87], [-1.42, -4.24, 34.1], [-4.09, -3.79, 33.95], [-2.86, -4.88, 33.84], [0.87, -5.07, 33.4], [-2.95, -5.58, 32.38], [-1.11, -2.51, 32.3], [2.55, -2.36, 31.76], [0.71, -3.71, 31.69], [-2.77, -4.22, 30.69], [0.84, -4.4, 30.22], [-0.38, -5.5, 30.1], [-5.03, -4.97, 29.96], [-2.18, -2.84, 29.18], [0.49, -3.29, 29.04], [-0.74, -6.6, 28.93], [2.87, -2.01, 28.49], [-0.66, -5.93, 27.45], [-2.42, -4.54, 27.37], [1.21, -4.88, 26.83], [-4.05, -3.17, 26.71], [-0.58, -2.85, 25.82], [-4.39, -2.78, 25.17], [-3.03, -6.28, 25.2], [1.42, -6.77, 24.92], [-1.24, -4.46, 24.56], [-3.9, -4.02, 24.2], [-2.65, -5.08, 24.13], [0.4, -4.74, 23.17], [-2.67, -5.67, 22.65], [-5.46, -5.39, 22.83]], "largest_force_eV_per_A": 0.05}, "notes_on_the_results": {"warnings": ["The slab of B carries a field, by which its levels are put 0.17 eV higher at the interface than in its middle. The values are less sure for that.", "Alone, the slab of B has states deep in its gap, as a face that isn't fully reconstructed does. Its bare levels, the dipole and the work may therefore be far from a real surface's, and so may the line-up where the crystals hardly bond.", "In r²SCAN's narrower gaps the two crystals' bands overlap, so charge that passes between them may make the offsets too small.", "The joined cell has rearranged, moving an atom of Ag in Ag₂SiO₃ by 2.7 Å, and another search could end elsewhere.", "Alone, the slab of Ag₂SiO₃ has rearranged, moving an atom of Ag by 1.9 Å. Its bare levels are that slab's, and the work is measured against it."]}, "run_times": ["structure search with the learned potential PET-MAD and D3 (264 atoms): 833 s on 16 vCPUs (AMD EPYC).", "r²SCAN+rVV10 potentials and edges of a bulk crystal in our DFT code, 2 runs (12 to 24 atoms): 4 to 16 s each on 16 vCPUs (AMD EPYC).", "HSE06 band edges of a bulk crystal in our DFT code (12 atoms): 7 s on 16 vCPUs (Intel Xeon).", "HSE06 band edges of a bulk crystal in our DFT code (24 atoms): 9 s on 60 vCPUs (AMD EPYC).", "r²SCAN+rVV10 relaxation of a slab in our DFT code, 3 runs (120 to 264 atoms): 64 to 685 s each on 16 vCPUs (Intel Xeon).", "r²SCAN+rVV10 single point of a slab in our DFT code, 3 runs (120 to 264 atoms): 75 to 631 s each on 16 vCPUs (Intel Xeon)."]}